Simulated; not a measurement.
{"material": "F-43m BAs(110) on P-3m1 Pr₂O₂Se(01-11)", "family": "junctions of semiconductors and insulators", "design": {"substrate": "Pr2O2Se", "film": "BAs", "fit": 1}, "method": "One abrupt interface between two stoichiometric slabs in vacuum, at 0 K, with the film strained to the substrate. Indices are on the axes of each space group's standard setting. Each crystal was relaxed beforehand in r²SCAN+rVV10 in VASP. The learned potential PET-MAD ranked its faces and endings, and with D3 chose the arrangement, and but for magnetic metals and some other magnets set the film's thinning and inner displacements and each slab's far face, which DFT holds as they are. r²SCAN+rVV10 in our DFT code (PAW, 480 eV, dipole correction) relaxed up to 6 Å on each side of the interface, and the same atoms of each slab alone, for up to three pairs of endings. The values are those of the pair with the highest work of separation less the cost of its two cuts, which is the potential's less what the bare slabs gain in DFT. Band edges are those of the unstrained bulk crystals in HSE06, plus any spin–orbit shift from r²SCAN in VASP, lined up by the atoms' potentials in each slab's middle, and followed to the interface along any field there.", "check_against_measurements": {"summary": "The valence offsets were compared with published measurements on 103 pairs, whatever face was measured, and the conduction offsets on 40, many of them derived from measured gaps. They were 0.91 and 0.93 eV off (root mean square). Half of the valence offsets were within 0.38 eV, but 19 missed by over 1 eV, and the worst by 3.9 eV. Sorted afterwards, those with a face that is said to be made neutral by a partly filled plane, or with a warning of a field, did no better than predicting no change, and those with a gap of over 6 eV were about 1.2 eV off. The work and the dipole are unchecked. About a fifth of the library was added after this comparison: most of its magnets, ordered alloys and semimetals, every crystal of over 24 atoms, and those with Pr, Nd or a noble gas.", "properties": {"valence offset": {"bar": "missed, with a mean error in a change of 0.92 eV, against a bar of 0.35 and 1.76 for predicting no change", "least_change_taken_as_resolved": "0.95 eV"}, "conduction offset": {"bar": "missed, with a mean error in a change of 0.70 eV, against a bar of 0.35 and 1.42 for predicting no change", "least_change_taken_as_resolved": "0.95 eV"}}}, "known_limit": "Our DFT code often warns that a k-mesh, which is shifted off Γ, lacks the crystal's symmetry. For 107 bulk crystals with that warning, the HSE06 gaps were within 0.1 eV of VASP's. Its effect on the slabs is untested.", "warnings": ["The 4f electrons of Pr are held in the core, as for a trivalent atom, by pslibrary's PAW files with an added f projector that was set by agreement with VASP.", "In real Pr₂O₂Se, 4f levels can lie inside this gap, which may then be narrower, and neither code has them.", "Nothing tests how far the two crystals would react in time, or whether this interface could be grown. Other faces, endings or oxygen contents can give very different values."], "substrate": {"formula": "Pr2O2Se", "space_group": "P-3m1", "lattice_lengths_A": [4.028, 4.028, 7.082], "face": "(01-11)", "cells_in_the_ending": 1, "outer_planes_before_relaxing": "O, Pr₂Se at 0.9 Å, O at 1.8 Å", "on_the_relaxed_bare_face": "each element's outermost atom lies at a depth of 0.0 Å for O, 0.5 Å for Se and 0.6 Å for Pr", "hse06_gap_eV": 3.0, "r2scan_rvv10_gap_without_spin_orbit_coupling_eV": 2.47, "spin_orbit_coupling_included": true, "bare_ionisation_energy_eV": 5.21, "bare_electron_affinity_eV": 2.21}, "film": {"formula": "BAs", "space_group": "F-43m", "lattice_lengths_A": [4.78, 4.78, 4.78], "face": "(110)", "cells_in_the_ending": 1, "outer_planes_before_relaxing": "BAs, BAs at 1.7 Å", "on_the_relaxed_bare_face": "each element's outermost atom lies at a depth of 0.0 Å for As and 0.6 Å for B", "note": "The lattice lengths are the unstrained crystal's, and the bare levels the strained film's.", "hse06_gap_eV": 1.75, "r2scan_rvv10_gap_without_spin_orbit_coupling_eV": 1.34, "spin_orbit_coupling_included": true, "bare_ionisation_energy_eV": 5.39, "bare_electron_affinity_eV": 3.63}, "fit": "6 cells of BAs(110) on 3 of Pr₂O₂Se(01-11), with [1-10] along [10-1-1], in 95.4 Å² and 258 atoms; the film is strained by +3.2% and −4.7% in the plane and +0.3% along its normal", "values": {"valence_offset_eV": 0.56, "conduction_offset_eV": -0.68, "work_of_separation_J_per_m2": 0.55, "shortest_distance_across_A": 1.42, "interface_dipole_eV": 0.74, "alignment": "straddling (type I), with the lower conduction edge in BAs and the higher valence edge in BAs"}, "standard_errors": {}, "definitions": {"valence_offset_eV": "The film's valence edge less the substrate's.", "conduction_offset_eV": "The film's conduction edge less the substrate's.", "work_of_separation_J_per_m2": "The energy to part the interface into two relaxed slabs, with the film still strained.", "shortest_distance_across_A": "The shortest distance between an atom of the substrate and one of the film.", "interface_dipole_eV": "How far joining raises the film's levels against the substrate's, from where a common vacuum level puts them."}, "search": ["the learned potential PET-MAD, with D3's dispersion, relaxed 32 placings, and has a work of separation of 0.74 J/m² for this one", "Pr₂O₂Se ends, before relaxing and in one cell of its face, in O, Pr₂Se at 0.9 Å, O at 1.8 Å", "BAs ends, before relaxing and in one cell of its face, in BAs, BAs at 1.7 Å", "the potential has no spin, and was given La in place of Pr"], "other_endings": [], "bonding": "shortest distance across 1.42 Å (B–O, the film's atom first); contacts within 1.17 times their covalent radii and 0.7 Å of both atoms' shortest: B–O 1.0 per nm² at 1.42 Å, As–Pr 5.2 per nm² at 3.24–3.59 Å", "structure": {"cell_A": [[6.043, 7.894, 0.0], [-6.043, 7.894, 0.0], [0.0, 0.0, 56.0]], "symbols": "O Pr Se Pr O O Pr Se Pr O O Pr Se Pr O O Pr Se Pr O O Pr Se Pr O O Pr Se Pr O O Pr Se Pr O O Pr Se Pr O O Pr Se Pr O O Pr Se Pr O O Pr Se Pr O O Pr Se Pr O O Pr Se Pr O O Pr Se Pr O O Pr Se Pr O O Pr Se Pr O O Pr Se Pr O O Pr Se Pr O B As B As B As B As B As B As B As B As B As B As B As B As B As B As B As B As B As B As B As B As B As B As B As B As B As B As B As B As B As B As B As B As B As B As B As B As B As B As B As B As B As B As B As B As B As B As B As B As B As B As B As B As B As B As B As B As B As B As B As B As B As B As B As B As B As B As B As B As B As B As B As B As B As B As B As B As B As B As B As B As B As B As B As B As", "substrate_atoms": 90, "positions_from_the_learned_potential_A": [[2.01, 11.18, 7.14], [-0.01, 10.11, 7.7], [-0.0, 15.58, 7.65], [-4.03, 5.37, 8.08], [-0.0, 12.24, 8.87], [-0.0, 9.6, 10.06], [2.01, 8.52, 10.82], [-4.03, 6.19, 11.0], [-0.0, 11.73, 11.18], [2.01, 10.65, 11.94], [2.01, 8.03, 13.24], [-4.03, 6.97, 14.01], [0.0, 12.52, 14.16], [2.01, 10.18, 14.3], [0.0, 9.11, 15.07], [-4.03, 6.49, 16.37], [0.0, 13.32, 17.14], [2.01, 10.98, 17.29], [-0.0, 8.64, 17.43], [0.0, 15.47, 18.2], [-0.05, 12.87, 19.52], [2.02, 11.79, 20.25], [-0.02, 9.49, 20.42], [-0.04, 15.0, 20.62], [-4.02, 6.07, 21.24], [2.06, 11.25, 22.54], [0.01, 10.33, 23.3], [-1.92, 7.93, 23.49], [-4.02, 5.67, 23.57], [-0.02, 12.58, 23.61], [-2.02, 11.18, 7.14], [-4.03, 10.11, 7.7], [2.01, 7.69, 7.65], [4.03, 5.37, 8.08], [2.01, 4.35, 8.87], [-4.03, 9.6, 10.06], [-2.02, 8.52, 10.82], [4.03, 6.19, 11.0], [2.01, 3.83, 11.18], [-2.01, 10.65, 11.94], [-2.01, 8.03, 13.24], [4.03, 6.97, 14.01], [2.01, 4.63, 14.16], [-2.01, 10.18, 14.3], [-4.03, 9.11, 15.07], [4.03, 6.49, 16.37], [2.01, 5.43, 17.14], [-2.01, 10.98, 17.29], [-4.03, 8.64, 17.43], [2.01, 7.57, 18.2], [2.01, 4.98, 19.53], [-2.07, 11.8, 20.34], [-4.04, 9.42, 20.49], [2.01, 7.13, 20.63], [3.98, 6.03, 21.42], [-2.25, 11.31, 22.72], [-4.0, 10.13, 23.66], [5.96, 7.98, 23.69], [4.02, 5.56, 23.81], [2.27, 4.15, 25.17], [-0.0, 3.28, 7.14], [4.02, 10.11, 7.7], [-2.02, 7.69, 7.65], [-0.0, 5.37, 8.08], [-2.01, 4.35, 8.87], [4.03, 9.6, 10.06], [-0.0, 0.62, 10.82], [-0.0, 6.19, 11.0], [-2.02, 3.83, 11.18], [0.0, 2.76, 11.94], [-0.0, 0.14, 13.24], [0.0, 6.97, 14.01], [-2.01, 4.63, 14.16], [-0.0, 2.28, 14.3], [4.03, 9.11, 15.07], [-0.0, 6.49, 16.37], [-2.01, 5.43, 17.14], [0.0, 3.08, 17.29], [4.03, 8.64, 17.43], [-2.01, 7.57, 18.2], [-1.96, 4.96, 19.51], [0.04, 3.89, 20.37], [4.05, 9.47, 20.46], [-1.98, 7.11, 20.57], [0.02, 6.02, 21.41], [0.22, 3.47, 22.8], [4.03, 10.34, 23.48], [2.0, 7.98, 23.54], [-0.02, 5.61, 23.82], [-2.04, 4.68, 23.98], [-3.51, 9.86, 48.31], [2.72, 3.87, 48.86], [-0.28, 9.64, 47.01], [-2.26, 9.02, 47.0], [-3.3, 9.64, 45.29], [2.75, 3.76, 45.31], [1.73, 4.38, 43.61], [-2.29, 9.02, 43.61], [-3.3, 9.64, 41.92], [2.75, 3.76, 41.92], [1.73, 4.38, 40.22], [-2.29, 9.02, 40.22], [-3.3, 9.64, 38.53], [2.75, 3.76, 38.53], [-0.28, 9.64, 36.83], [-2.29, 9.02, 36.83], [-3.3, 9.64, 35.14], [2.75, 3.76, 35.14], [1.73, 4.38, 33.44], [-2.29, 9.02, 33.44], [-3.3, 9.64, 31.75], [2.75, 3.76, 31.75], [1.74, 4.38, 30.02], [-2.29, 9.03, 30.06], [-3.29, 9.67, 28.38], [2.75, 3.78, 28.28], [1.8, 4.43, 26.47], [-2.31, 9.13, 26.55], [-5.52, 7.22, 48.31], [0.71, 1.24, 48.86], [-2.3, 7.01, 47.01], [-4.28, 6.39, 47.0], [-5.32, 7.01, 45.29], [0.73, 1.13, 45.31], [-0.28, 1.75, 43.61], [-4.3, 6.39, 43.61], [-5.32, 7.01, 41.92], [0.74, 1.13, 41.92], [-0.28, 1.75, 40.22], [-4.3, 6.39, 40.22], [-5.32, 7.01, 38.53], [0.74, 1.13, 38.53], [-2.3, 7.01, 36.83], [-4.3, 6.39, 36.83], [-5.32, 7.01, 35.14], [0.74, 1.13, 35.14], [-0.28, 1.75, 33.44], [-4.3, 6.39, 33.44], [-5.32, 7.01, 31.75], [0.74, 1.13, 31.75], [-0.29, 1.75, 30.07], [-4.31, 6.4, 30.06], [-5.34, 7.03, 28.37], [0.77, 1.13, 28.37], [-0.45, 1.93, 27.01], [-4.29, 6.48, 26.62], [-1.49, 4.59, 48.31], [-1.3, 6.5, 48.86], [1.73, 4.38, 47.01], [-0.25, 3.76, 47.0], [-1.29, 4.38, 45.29], [-1.28, 6.4, 45.31], [-2.3, 7.01, 43.61], [-0.27, 3.76, 43.61], [-1.29, 4.38, 41.92], [-1.28, 6.39, 41.92], [-2.3, 7.01, 40.22], [-0.27, 3.76, 40.22], [-1.29, 4.38, 38.53], [-1.28, 6.39, 38.53], [1.73, 4.38, 36.83], [-0.27, 3.76, 36.83], [-1.29, 4.38, 35.14], [-1.28, 6.39, 35.14], [-2.3, 7.01, 33.44], [-0.27, 3.76, 33.44], [-1.29, 4.38, 31.75], [-1.28, 6.39, 31.75], [-2.3, 7.01, 30.07], [-0.27, 3.77, 30.05], [-1.27, 4.37, 28.33], [-1.23, 6.39, 28.37], [-2.46, 7.21, 27.06], [-0.26, 3.81, 26.55], [-1.49, 12.49, 48.31], [4.74, 6.5, 48.86], [1.73, 12.27, 47.01], [-0.25, 11.65, 47.0], [-1.29, 12.28, 45.29], [4.76, 6.4, 45.31], [3.75, 7.01, 43.61], [-0.27, 11.65, 43.61], [-1.29, 12.27, 41.92], [4.76, 6.39, 41.92], [3.75, 7.01, 40.22], [-0.27, 11.65, 40.22], [-1.29, 12.27, 38.53], [4.76, 6.39, 38.53], [1.73, 12.27, 36.83], [-0.27, 11.65, 36.83], [-1.29, 12.27, 35.14], [4.76, 6.39, 35.14], [3.75, 7.01, 33.44], [-0.27, 11.65, 33.44], [-1.29, 12.27, 31.75], [4.76, 6.39, 31.75], [3.74, 7.01, 30.08], [-0.28, 11.66, 30.06], [-1.32, 12.27, 28.37], [4.76, 6.39, 28.35], [3.51, 7.22, 27.02], [-0.28, 11.76, 26.55], [2.53, 9.86, 48.31], [2.72, 11.76, 48.86], [-0.28, 1.75, 47.01], [3.78, 9.02, 47.0], [2.74, 9.64, 45.29], [2.75, 11.66, 45.31], [1.73, 12.27, 43.61], [3.76, 9.02, 43.61], [2.74, 9.64, 41.92], [2.75, 11.65, 41.92], [1.73, 12.27, 40.22], [3.76, 9.02, 40.22], [2.74, 9.64, 38.53], [2.75, 11.65, 38.53], [-0.28, 1.75, 36.83], [3.76, 9.02, 36.83], [2.74, 9.64, 35.14], [2.75, 11.65, 35.14], [1.73, 12.27, 33.44], [3.76, 9.02, 33.44], [2.74, 9.64, 31.75], [2.75, 11.65, 31.75], [1.73, 12.28, 30.07], [3.76, 9.02, 30.06], [2.73, 9.65, 28.36], [2.79, 11.64, 28.37], [1.55, 12.45, 27.05], [3.75, 9.12, 26.56], [0.52, 7.22, 48.31], [0.71, 9.13, 48.86], [3.74, 7.01, 47.01], [1.77, 6.39, 47.0], [0.73, 7.01, 45.29], [0.73, 9.03, 45.31], [-0.28, 9.64, 43.61], [1.74, 6.39, 43.61], [0.73, 7.01, 41.92], [0.74, 9.02, 41.92], [-0.28, 9.64, 40.22], [1.74, 6.39, 40.22], [0.73, 7.01, 38.53], [0.74, 9.02, 38.53], [3.75, 7.01, 36.83], [1.74, 6.39, 36.83], [0.73, 7.01, 35.14], [0.74, 9.02, 35.14], [-0.28, 9.64, 33.44], [1.74, 6.39, 33.44], [0.73, 7.01, 31.75], [0.74, 9.02, 31.75], [-0.29, 9.65, 30.08], [1.74, 6.39, 30.07], [0.73, 7.02, 28.4], [0.75, 9.02, 28.38], [-0.48, 9.84, 27.04], [1.69, 6.5, 26.66]], "relaxed_positions_A": [[2.01, 11.18, 7.14], [-0.01, 10.11, 7.7], [-0.0, 15.58, 7.65], [-4.03, 5.37, 8.08], [-0.0, 12.24, 8.87], [-0.0, 9.6, 10.06], [2.01, 8.52, 10.82], [-4.03, 6.19, 11.0], [-0.0, 11.73, 11.18], [2.01, 10.65, 11.94], [2.01, 8.03, 13.24], [-4.03, 6.97, 14.01], [0.0, 12.52, 14.16], [2.01, 10.18, 14.3], [0.0, 9.11, 15.07], [-4.03, 6.49, 16.37], [0.0, 13.32, 17.14], [2.01, 10.98, 17.29], [0.0, 8.64, 17.43], [0.0, 15.47, 18.2], [-0.04, 12.84, 19.5], [2.03, 11.78, 20.2], [-0.02, 9.46, 20.38], [-0.03, 14.99, 20.57], [-4.02, 6.06, 21.21], [2.05, 11.22, 22.47], [0.02, 10.26, 23.2], [-1.94, 7.89, 23.53], [-4.02, 5.6, 23.5], [0.02, 12.46, 23.79], [-2.02, 11.18, 7.14], [-4.03, 10.11, 7.7], [2.01, 7.69, 7.65], [4.03, 5.37, 8.08], [2.01, 4.35, 8.87], [-4.03, 9.6, 10.06], [-2.02, 8.52, 10.82], [4.03, 6.19, 11.0], [2.01, 3.83, 11.18], [-2.01, 10.65, 11.94], [-2.01, 8.03, 13.24], [4.03, 6.97, 14.01], [2.01, 4.63, 14.16], [-2.01, 10.18, 14.3], [-4.03, 9.11, 15.07], [4.03, 6.49, 16.37], [2.01, 5.43, 17.14], [-2.01, 10.98, 17.29], [-4.03, 8.64, 17.43], [2.01, 7.57, 18.2], [2.02, 4.95, 19.5], [-2.06, 11.78, 20.29], [-4.03, 9.41, 20.47], [2.02, 7.1, 20.59], [4.0, 6.01, 21.39], [-2.2, 11.28, 22.66], [-4.0, 10.12, 23.55], [5.98, 7.95, 23.69], [4.05, 5.51, 23.72], [2.25, 4.16, 25.11], [-0.0, 3.28, 7.14], [4.02, 10.11, 7.7], [-2.02, 7.69, 7.65], [-0.0, 5.37, 8.08], [-2.01, 4.35, 8.87], [4.03, 9.6, 10.06], [-0.0, 0.62, 10.82], [-0.0, 6.19, 11.0], [-2.02, 3.83, 11.18], [0.0, 2.76, 11.94], [0.0, 0.14, 13.24], [0.0, 6.97, 14.01], [-2.01, 4.63, 14.16], [0.0, 2.28, 14.3], [4.03, 9.11, 15.07], [0.0, 6.49, 16.37], [-2.01, 5.43, 17.14], [0.0, 3.08, 17.29], [4.03, 8.64, 17.43], [-2.01, 7.57, 18.2], [-1.97, 4.93, 19.49], [0.05, 3.88, 20.31], [4.06, 9.45, 20.42], [-1.98, 7.08, 20.55], [0.02, 6.01, 21.36], [0.2, 3.43, 22.72], [4.04, 10.29, 23.35], [2.02, 7.93, 23.5], [-0.05, 5.56, 23.74], [-2.06, 4.59, 23.99], [-3.51, 9.84, 48.34], [2.72, 3.85, 48.89], [-0.29, 9.62, 47.05], [-2.27, 9.0, 47.03], [-3.31, 9.62, 45.32], [2.75, 3.74, 45.34], [1.73, 4.36, 43.65], [-2.29, 9.0, 43.64], [-3.3, 9.62, 41.95], [2.75, 3.74, 41.95], [1.73, 4.36, 40.25], [-2.29, 9.0, 40.25], [-3.3, 9.62, 38.56], [2.75, 3.74, 38.56], [-0.28, 9.62, 36.86], [-2.29, 9.0, 36.86], [-3.3, 9.62, 35.17], [2.75, 3.74, 35.17], [1.73, 4.36, 33.47], [-2.29, 9.0, 33.47], [-3.3, 9.62, 31.78], [2.75, 3.74, 31.78], [1.74, 4.36, 30.04], [-2.3, 9.01, 30.08], [-3.31, 9.65, 28.41], [2.73, 3.77, 28.28], [1.8, 4.45, 26.43], [-2.34, 9.11, 26.57], [-5.53, 7.2, 48.34], [0.71, 1.22, 48.89], [-2.3, 6.99, 47.05], [-4.28, 6.37, 47.03], [-5.32, 6.99, 45.32], [0.73, 1.11, 45.34], [-0.28, 1.73, 43.65], [-4.3, 6.37, 43.64], [-5.32, 6.99, 41.95], [0.73, 1.11, 41.95], [-0.28, 1.73, 40.25], [-4.3, 6.37, 40.25], [-5.32, 6.99, 38.56], [0.73, 1.11, 38.56], [-2.3, 6.99, 36.86], [-4.3, 6.37, 36.86], [-5.32, 6.99, 35.17], [0.73, 1.11, 35.17], [-0.28, 1.73, 33.47], [-4.3, 6.37, 33.47], [-5.32, 6.99, 31.78], [0.73, 1.11, 31.78], [-0.29, 1.73, 30.1], [-4.32, 6.37, 30.08], [-5.36, 7.0, 28.39], [0.76, 1.11, 28.4], [-0.47, 1.94, 27.05], [-4.29, 6.45, 26.61], [-1.5, 4.57, 48.34], [-1.31, 6.48, 48.89], [1.73, 4.36, 47.05], [-0.25, 3.74, 47.03], [-1.29, 4.36, 45.32], [-1.28, 6.38, 45.34], [-2.3, 6.99, 43.65], [-0.27, 3.74, 43.64], [-1.29, 4.36, 41.95], [-1.28, 6.37, 41.95], [-2.3, 6.99, 40.25], [-0.27, 3.74, 40.25], [-1.29, 4.36, 38.56], [-1.28, 6.37, 38.56], [1.73, 4.36, 36.86], [-0.27, 3.74, 36.86], [-1.29, 4.36, 35.17], [-1.28, 6.37, 35.17], [-2.3, 6.99, 33.47], [-0.27, 3.74, 33.47], [-1.29, 4.36, 31.78], [-1.28, 6.37, 31.78], [-2.31, 7.0, 30.1], [-0.26, 3.74, 30.07], [-1.27, 4.34, 28.36], [-1.24, 6.36, 28.41], [-2.46, 7.2, 27.09], [-0.24, 3.83, 26.55], [-1.5, 12.47, 48.34], [4.74, 6.48, 48.89], [1.73, 12.25, 47.05], [-0.25, 11.63, 47.03], [-1.29, 12.26, 45.32], [4.76, 6.38, 45.34], [3.74, 6.99, 43.65], [-0.27, 11.63, 43.64], [-1.29, 12.25, 41.95], [4.76, 6.37, 41.95], [3.74, 6.99, 40.25], [-0.27, 11.63, 40.25], [-1.29, 12.25, 38.56], [4.76, 6.37, 38.56], [1.73, 12.25, 36.86], [-0.27, 11.63, 36.86], [-1.29, 12.25, 35.17], [4.76, 6.37, 35.17], [3.74, 6.99, 33.47], [-0.27, 11.63, 33.47], [-1.29, 12.25, 31.78], [4.76, 6.37, 31.78], [3.73, 6.99, 30.11], [-0.28, 11.65, 30.09], [-1.34, 12.26, 28.42], [4.74, 6.38, 28.38], [3.47, 7.24, 27.04], [-0.31, 11.75, 26.6], [2.53, 9.84, 48.34], [2.72, 11.74, 48.89], [-0.29, 1.73, 47.05], [3.78, 9.0, 47.03], [2.74, 9.62, 45.32], [2.75, 11.64, 45.34], [1.73, 12.25, 43.65], [3.75, 9.0, 43.64], [2.74, 9.62, 41.95], [2.75, 11.63, 41.95], [1.73, 12.25, 40.25], [3.75, 9.0, 40.25], [2.74, 9.62, 38.56], [2.75, 11.63, 38.56], [-0.28, 1.73, 36.86], [3.75, 9.0, 36.86], [2.74, 9.62, 35.17], [2.75, 11.63, 35.17], [1.73, 12.25, 33.47], [3.75, 9.0, 33.47], [2.74, 9.62, 31.78], [2.75, 11.63, 31.78], [1.72, 12.26, 30.1], [3.75, 9.0, 30.08], [2.72, 9.61, 28.4], [2.79, 11.61, 28.41], [1.54, 12.43, 27.11], [3.73, 9.15, 26.54], [0.52, 7.2, 48.34], [0.71, 9.11, 48.89], [3.74, 6.99, 47.05], [1.76, 6.37, 47.03], [0.72, 6.99, 45.32], [0.73, 9.01, 45.34], [-0.28, 9.62, 43.65], [1.74, 6.37, 43.64], [0.72, 6.99, 41.95], [0.73, 9.0, 41.95], [-0.28, 9.62, 40.25], [1.74, 6.37, 40.25], [0.72, 6.99, 38.56], [0.73, 9.0, 38.56], [3.74, 6.99, 36.86], [1.74, 6.37, 36.86], [0.72, 6.99, 35.17], [0.73, 9.0, 35.17], [-0.28, 9.62, 33.47], [1.74, 6.37, 33.47], [0.72, 6.99, 31.78], [0.73, 9.0, 31.78], [-0.3, 9.64, 30.11], [1.74, 6.36, 30.1], [0.73, 6.99, 28.43], [0.74, 9.0, 28.42], [-0.51, 9.83, 27.1], [1.63, 6.52, 26.62]], "largest_force_eV_per_A": 0.067}, "run_times": ["structure search with the learned potential PET-MAD and D3 (258 atoms): 437 s on 16 vCPUs (Intel Xeon).", "r²SCAN+rVV10 potentials and edges of a bulk crystal in our DFT code, 2 runs (2 to 5 atoms): 4 to 7 s each on 16 vCPUs (AMD EPYC).", "HSE06 band edges of a bulk crystal in our DFT code (5 atoms): 22 s on 16 vCPUs (AMD EPYC).", "HSE06 band edges of a bulk crystal in our DFT code (2 atoms): 8 s on 16 vCPUs (Intel Xeon).", "r²SCAN+rVV10 relaxation of a slab in our DFT code, 3 runs (90 to 258 atoms): 262 to 1,138 s each on 16 vCPUs (Intel Xeon).", "r²SCAN+rVV10 single point of a slab in our DFT code, 3 runs (90 to 258 atoms): 61 to 291 s each on 16 vCPUs (Intel Xeon)."]}